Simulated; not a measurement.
{"formula": "CsSnH", "space_group": "P2_1/m", "property": "Bader charges", "method": {"name": "r²SCAN+rVV10, with Bader's analysis of the density", "program": "our DFT code", "known_error": "In our tests on over 100 crystals, our DFT code's and VASP's mean charges of an element differed by 0.01 e in the median, and by about 0.3 e at most, in perchlorates, where our DFT code's match a calculation with all the electrons."}, "notes": ["A Bader charge is not an oxidation state: in a salt it's usually smaller, and in an alloy it also counts how the atoms share the space.", "Our own script averages the atoms' charges, and gives any maximum of the density on a bond between two like atoms of a non-metal or metalloid to those atoms.", "The values leave out spin–orbit coupling."], "caution": "The crystal's structure or ground state is in some doubt; see the notes after the results.", "structure": {"cell": {"a": 5.77, "b": 4.695, "c": 7.81, "beta": 110.78}, "sites": [["Cs", "2e", 0.1602, 0.25, 0.2959], ["Sn", "2e", 0.421, 0.25, 0.8743], ["H", "2e", 0.1212, 0.25, 0.8979]], "relaxed_in": "r²SCAN+rVV10", "starting_structure": "a guess, made by putting other elements into another crystal's structure, and relaxing or resizing it with learned potentials"}, "values": {"mean_charges_e": {"Cs": 0.72, "Sn": -0.23, "H": -0.49}, "mean_basin_volumes_Å3": {"Cs": 43.1, "Sn": 43.8, "H": 11.3}}, "ground_state": {"method": "r²SCAN+rVV10", "program": "our DFT code", "energy_above_hull_meV_per_atom": 0, "magnetic_order": "none"}, "notes_on_the_results": {"notes": ["The remaining notes are on the crystal's structure and ground state.", "At its size, the gap in r²SCAN+rVV10 is typically 20 to 40% too narrow, by our tests, and can be under half the real one."]}, "run_times": {"this_property": ["Our DFT code, r²SCAN+rVV10 single point with Bader charges (6 atoms, 210 k-points): 23 s on 4 vCPUs (Intel Xeon)."]}}